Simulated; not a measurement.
{"reaction": "CrO2Cl2 + SiH4 → CrO(SiH3)(OH)Cl2", "what": "Addition in the gas: the H–SiH3 bond of SiH4 adds across Cr=O, with SiH3 going to Cr.", "about": "One reaction of two uncharged molecules in the gas. The first is a precursor for atomic layer or chemical vapour deposition, a fragment of one or the product of its earlier exchanges, and the other a co-reactant, etchant, by-product or radical that it may meet. Such reactions run where doses overlap, and are only analogues of those on a surface. The reaction was listed by rule, so the same pair may react faster in another way, and its molecules may never have been made. Each is taken as a monomer, though some, such as BH3 and many of Al's, dimerise. Formulas show which atoms are joined, and no multiple bonds.", "method": {"program": "PySCF 2.15.1, in Gaussian basis sets with density fitting. Elements beyond Kr have scalar-relativistic core potentials, and lighter ones no relativity.", "search": "The learned potential OrbMol-v2 searched each molecule's shapes, conformers and spins. It sought the path from random guesses with the bonds half made, and by drawing the free molecules together, and followed each saddle down on both sides. Isomers of one complex are taken to interconvert freely.", "structures": "The lowest few forms of each molecule and the lowest path's saddles were relaxed in ωB97X-D3(BJ), in def2-TZVP with def2-SVP on C and H. So were that path's intermediates, and the reactants' complex and the deepest one where the potential binds them by over 34 kJ/mol, in one whole spin. That functional also gave the harmonic vibrations (by finite differences), the dipoles, the Mayer bond orders and the Hirshfeld charges, whose free atoms are spherical, spin-restricted Hartree–Fock ones."}, "no_result": "No minimum was found in which CrO(SiH3)(OH)Cl2 stays as it's written. In ωB97X-D3(BJ) its one start relaxed to a form in which a new O–Si bond has formed. So no path was sought.", "run_times": ["search over shapes, conformers and spins, with the learned potential OrbMol-v2, 3 runs (5 to 10 atoms): 13 to 33 s each on 4 vCPUs (AMD EPYC, Intel Xeon).", "ωB97X-D3(BJ) relaxations and vibrations, and single points in four functionals, in PySCF, 3 runs (5 to 10 atoms): 191 to 1,545 s each on 8 vCPUs (AMD EPYC, Intel Xeon).", "ωB97X-D3(BJ) relaxations and vibrations, and single points in four functionals, in PySCF (5 atoms): 24 s on 4 vCPUs (AMD EPYC)."]}